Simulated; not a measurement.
{"property": "nucleation of a metal on a surface: a small cluster, flat against heaped", "metal": "Bi", "atoms": 2, "substrate": "a free monolayer of MoS₂, with one top S in 16 missing", "series": ["Bi clusters on a free monolayer of MoS₂, with one top S in 16 missing, by the number of atoms", "Clusters of 2 atoms on a free monolayer of MoS₂, with one top S in 16 missing, by the metal", "Clusters of 2 Bi atoms, by the substrate"], "slab": "The sheet has the bulk crystal's lattice, and one atom is held so that it can't drift. Its cell has 47 atoms.", "method": "Plane-wave PAW DFT in our DFT code, with a dipole correction, a 2×2 k-mesh and 0.03 eV of Gaussian smearing, from which the energies are extrapolated to none. r²SCAN+rVV10 (cutoff 450 eV) chose the structures. PBEsol (420 eV) and rev-vdW-DF2 (420 eV) relaxed those again wherever they give a value, with no wider search. All are on r²SCAN+rVV10's lattice. HSE06+D3(BJ) (420 eV) gives single points on r²SCAN+rVV10's structures. In our DFT code each final energy had a search for lower electronic states with collinear spins, which doesn't try every magnetic order. There is no spin–orbit, zero-point or thermal term, and no vibrations were calculated. The free atom is in each method's lowest state, which needn't be the real atom's.", "search": "The learned potentials PET-MAD-S v1.6.0 and PET-OMat-S v1.0.0 (with D3) and a third one relaxed 350 random, grown and altered starts, and any that split or came within 4.3 Å of its periodic image was dropped. r²SCAN+rVV10 at 450 eV on a 1×1 k-mesh shifted off Γ began to relax 15 of their low structures, and went on with 5, of which 3 had the full settings. A potential also chose some of the relaxations' steps, but every structure here ends on DFT's own forces (at most 0.06 eV/Å, or 0.08 in the other relaxed methods).", "definitions": "A cluster is heaped if an atom sits on top of others, or stands over 1.2 Å above one and clearly further from the slab, so an upright one counts. Any other is called flat, and can be tilted, puckered or even three-dimensional. Either may be a saddle. One under which a bond of the slab has parted counts apart, as reacted. Reactions, alloying and defects weren't searched for. But for their difference, the energies are of the lower of flat and heaped, and a positive binding is a gain.", "known_errors": "This method missed our own marks against measurements. In r²SCAN+rVV10, dimers' binding on metals had a median error of 47% (0.09 eV; always guessing the measured median gives 34%), too strong in 6 of 14, with the right sign in 10 of 11 changes over 0.1 eV. Lone atoms' binding, nearly all on metals, had a median error of 26% (0.53 eV; always guessing the measured median gives 15%), too strong in 21 of 26, with the right sign in 48 of 62 changes over 0.1 eV. Whether the flat cluster of six is the lower gave the observed wetting in 50 of 59 pairs, and wrongly said 'wets' in 9 and 'does not wet' in 0, while guessing that metals alone are wetted gets 50. No nitride, silica or passivated face was among these. A search of twice the effort from another seed, on 25 random pairs of this sort, ended over 0.1 eV lower for 8 of 129 structures and as much higher for 1 (by at most 1.2 eV, or 11% of that one's binding against free atoms). It found 6 forms that the first hadn't, and missed 3. With a denser mesh (and a metal one layer thicker) or a wider sheet, the binding per atom of 12 clusters of four against free atoms moved by at most 0.09 eV (2%). Heaped less flat moved by at most 0.11 eV (10% of its mean size), but for one case whose new search missed the lowest heap, by 2.0 eV.", "doubts": ["The lone adatom sits in the cell's one vacancy, so a binding against lone adatoms or smaller clusters sets one cluster on one vacancy against parts that each have their own. It's far weaker than the binding of an atom that arrives over the perfect sheet, and a negative value doesn't mean that the atoms repel."], "note": "Its flat form's atoms differ in height by 1.6 Å, so that form isn't a level layer.", "energies_eV": {"heaped less flat, for the whole cluster (positive if flat is lower)": {"r²SCAN+rVV10": 0.04, "PBEsol": 0.33, "rev-vdW-DF2": 0.3, "HSE06+D3(BJ)": 0.12}, "binding per atom, against lone adatoms": {"r²SCAN+rVV10": -0.99, "PBEsol": -0.99, "rev-vdW-DF2": -0.9, "HSE06+D3(BJ)": -1.18}, "binding of the last atom, against a lone adatom": {"r²SCAN+rVV10": -1.98, "PBEsol": -1.98, "rev-vdW-DF2": -1.8, "HSE06+D3(BJ)": -2.35}, "binding per atom, against free atoms": {"r²SCAN+rVV10": 1.94, "PBEsol": 2.41, "rev-vdW-DF2": 2.24, "HSE06+D3(BJ)": 2.55}}, "agreement_on_the_sign": {"heaped less flat, for the whole cluster (positive if flat is lower)": "too close to tell, as a value is within 0.05 eV of zero", "binding per atom, against lone adatoms": "all 4 methods agree"}, "structures_in_r²SCAN+rVV10": {"surface_cell_ang": [[12.69, 0.0], [-6.35, 10.99]], "flat": {"shape": "a line", "raised_atoms": 0, "distances_between_neighbours_ang": [2.99], "each_atom's_nearest_in_the_slab_ang": ["Mo 2.89, Mo 2.90, Mo 2.98, S 3.19, S 3.21, S 3.29", "S 2.53"], "heights_over_the_clean_slab's_highest_atom_but_H_ang": [0.7, 2.33], "largest_move_of_a_slab_atom_but_H_ang": 0.18, "bader_charge_e": 0.46, "atoms'_Hirshfeld_moments_muB": [0.0, 0.0], "moment_of_the_cell_muB": 0.0, "highest_filled_and_lowest_empty_level_on_the_mesh_from_the_vacuum_eV": [-4.83, -4.26], "binding_within_the_cluster_lifted_off_and_frozen_eV": 1.92, "binding_of_that_frozen_cluster_to_the_slab_eV": 1.96, "distance_to_its_periodic_image_ang": 10.3, "atoms_from_its_middle_ang": ["Bi 0.66 -1.06 -0.82", "Bi -0.66 1.06 0.82"], "nearest_slab_atoms_ang": ["S -1.02 1.72 -1.60", "Mo 0.51 -2.89 -3.05", "Mo 2.18 -0.06 -3.08", "Mo -1.06 -0.16 -3.07", "S 3.77 -1.02 -1.54", "S 2.15 -3.81 -1.54", "S 2.16 1.77 -1.54", "S -1.07 -3.81 -1.53", "S -2.64 -1.06 -1.54"]}, "heaped": {"shape": "a line", "raised_atoms": 1, "distances_between_neighbours_ang": [2.85], "each_atom's_nearest_in_the_slab_ang": ["S 4.56", "Mo 2.77, Mo 2.77, Mo 2.77"], "heights_over_the_clean_slab's_highest_atom_but_H_ang": [3.29, 0.44], "largest_move_of_a_slab_atom_but_H_ang": 0.19, "bader_charge_e": 0.33, "atoms'_Hirshfeld_moments_muB": [1.7, 0.0], "moment_of_the_cell_muB": 2.0, "highest_filled_and_lowest_empty_level_on_the_mesh_from_the_vacuum_eV": [-5.12, -3.99], "binding_within_the_cluster_lifted_off_and_frozen_eV": 2.11, "binding_of_that_frozen_cluster_to_the_slab_eV": 1.73, "distance_to_its_periodic_image_ang": 12.7, "atoms_from_its_middle_ang": ["Bi 0.05 -0.03 1.42", "Bi -0.05 0.03 -1.42"], "nearest_slab_atoms_ang": ["Mo -1.70 0.99 -3.43", "Mo 1.60 0.99 -3.44", "Mo -0.05 -1.87 -3.44", "S -1.66 -2.76 -1.90", "S 1.56 2.83 -1.90", "S 1.56 -2.76 -1.90", "S 3.17 0.03 -1.90", "S -1.66 2.83 -1.90", "S -3.27 0.03 -1.90"]}}, "states_in_HSE06+D3(BJ)": {"flat": {"moment_of_the_cell_muB": 0.0, "highest_filled_and_lowest_empty_level_on_the_mesh_from_the_vacuum_eV": [-5.02, -4.07]}, "heaped": {"moment_of_the_cell_muB": 2.0, "highest_filled_and_lowest_empty_level_on_the_mesh_from_the_vacuum_eV": [-5.3, -3.9]}, "clean slab": {"band_edges_from_the_vacuum_on_a_3x3_mesh_through_Gamma_eV": [-6.25, -4.62]}, "D3's_part_of_heaped_less_flat_which_can_jump_with_coordination_eV": 0.17}, "lone_adatom": {"binding_against_the_free_atom_eV": {"r²SCAN+rVV10": 2.93, "PBEsol": 3.41, "rev-vdW-DF2": 3.14, "HSE06+D3(BJ)": 3.73}, "in_r²SCAN+rVV10": {"each_atom's_nearest_in_the_slab_ang": ["Mo 2.86, Mo 2.87, Mo 2.90, S 3.19, S 3.20, S 3.24"], "heights_over_the_clean_slab's_highest_atom_but_H_ang": [0.61], "largest_move_of_a_slab_atom_but_H_ang": 0.14, "bader_charge_e": 0.35, "atoms'_Hirshfeld_moments_muB": [0.2], "moment_of_the_cell_muB": 1.0, "highest_filled_and_lowest_empty_level_on_the_mesh_from_the_vacuum_eV": [-5.63, -5.39]}}, "free_atom's_unpaired_electrons": {"r²SCAN+rVV10": 3.0, "PBEsol": 3.0, "rev-vdW-DF2": 3.0, "HSE06+D3(BJ)": 3.0, "r²SCAN+rVV10 in VASP": 3.0}, "clean_slab_in_r²SCAN+rVV10": {"band_edges_from_the_vacuum_on_a_3x3_mesh_through_Gamma_eV": [-6.02, -4.85]}, "run_times": ["relaxations with a learned potential, and not DFT, 6 runs (48 to 49 atoms): 1 to 7 s each on one shared H100.", "search for a cluster's structures on the learned potential PET-MAD-S v1.6.0, 2 runs (48 to 49 atoms): 100 to 171 s each on 8 vCPUs (AMD EPYC, Intel Xeon).", "search for a cluster's structures on the learned potential PET-OMat-S v1.0.0, 2 runs (48 to 49 atoms): 50 to 279 s each on 8 vCPUs (AMD EPYC, Intel Xeon).", "r²SCAN+rVV10 points of a first look at a cluster, in our DFT code, 9 runs (48 to 49 atoms): 123 to 288 s each on 8 vCPUs (AMD EPYC 9755, Intel Xeon).", "r²SCAN+rVV10 points of a first look at a cluster (first steps chosen on PET-MAD-S v1.6.0, corrected to them), in our DFT code, 6 runs (48 to 49 atoms): 167 to 507 s each on 8 vCPUs (AMD EPYC, AMD EPYC 9755, Intel Xeon).", "r²SCAN+rVV10 points of a first look at a cluster (first steps chosen on PET-OMat-S v1.0.0, corrected to them), in our DFT code, 3 runs (48 to 49 atoms): 144 to 238 s each on 8 vCPUs (AMD EPYC, AMD EPYC 9755, Intel Xeon).", "r²SCAN+rVV10 points that relax a cluster (first steps chosen on PET-MAD-S v1.6.0, corrected to them), in our DFT code, 2 runs (48 to 49 atoms): 34 to 53 s each on 8 vCPUs (AMD EPYC, AMD EPYC 9755).", "r²SCAN+rVV10 points that relax a cluster (first steps chosen on PET-OMat-S v1.0.0, corrected to them), in our DFT code (49 atoms): 50 s on 8 vCPUs (AMD EPYC).", "r²SCAN+rVV10 points that relax a cluster, in our DFT code, 2 runs (49 atoms): 57 to 102 s each on 8 vCPUs (Intel Xeon).", "r²SCAN+rVV10 points that relax a cluster, with the search for lower states (first steps chosen on PET-MAD-S v1.6.0, corrected to them), in our DFT code, 2 runs (48 to 49 atoms): 321 to 446 s each on 16 vCPUs (AMD EPYC 9755, Intel Xeon).", "r²SCAN+rVV10 points that relax a cluster, with the search for lower states (first steps chosen on PET-OMat-S v1.0.0, corrected to them), in our DFT code (49 atoms): 224 s on 16 vCPUs (Intel Xeon 6975P-C).", "r²SCAN+rVV10 points that relax a cluster, with the search for lower states, in our DFT code (49 atoms): 231 s on 16 vCPUs (Intel Xeon 6975P-C).", "PBEsol points that relax a cluster, with the search for lower states (first steps chosen on PET-MAD-S v1.6.0, corrected to them), in our DFT code, 2 runs (48 to 49 atoms): 109 to 183 s each on 16 vCPUs (Intel Xeon, Intel Xeon 6975P-C).", "rev-vdW-DF2 points that relax a cluster, with the search for lower states (first steps chosen on PET-MAD-S v1.6.0, corrected to them), in our DFT code, 2 runs (48 to 49 atoms): 127 to 155 s each on 16 vCPUs (AMD EPYC, Intel Xeon 6975P-C).", "HSE06+D3(BJ) single point of a cluster on its slab, with the search for lower states, in our DFT code, 2 runs (49 atoms): 34 to 47 s each on one H100.", "r²SCAN+rVV10 single points of a cluster lifted off its slab, with the search for lower states, in our DFT code, 2 runs (2 atoms): 40 to 52 s each on 8 vCPUs (AMD EPYC 9755).", "PBEsol points that relax a cluster, with the search for lower states (first steps chosen on PET-OMat-S v1.0.0, corrected to them), in our DFT code (49 atoms): 109 s on 16 vCPUs (Intel Xeon 6975P-C).", "rev-vdW-DF2 points that relax a cluster, with the search for lower states (first steps chosen on PET-OMat-S v1.0.0, corrected to them), in our DFT code (49 atoms): 134 s on 16 vCPUs (AMD EPYC).", "r²SCAN+rVV10 relaxation of a clean slab in our DFT code (47 atoms): 125 s on 16 vCPUs (AMD EPYC).", "test of whether clusters break a slab's bonds, on the learned potential PET-MAD-S v1.6.0 (51 atoms): 183 s on 4 vCPUs (AMD EPYC).", "test of whether clusters break a slab's bonds, on the learned potential PET-OMat-S v1.0.0 (51 atoms): 123 s on 4 vCPUs (AMD EPYC).", "PBEsol relaxation of a clean slab in our DFT code, 2 runs (47 atoms): 14 to 40 s each on 16 vCPUs (AMD EPYC).", "rev-vdW-DF2 relaxation of a clean slab in our DFT code, 2 runs (47 atoms): 23 to 50 s each on 16 vCPUs (AMD EPYC).", "HSE06+D3(BJ) single point of a cluster on its slab, with the search for lower states, in our DFT code (48 atoms): 1,011 s on 32 vCPUs (AMD EPYC 9755).", "r²SCAN+rVV10 single point of a clean slab, with the search for lower states, in our DFT code (47 atoms): 124 s on 16 vCPUs (AMD EPYC).", "r²SCAN+rVV10 states of a free atom in our DFT code (1 atoms): 44 s on 8 vCPUs (AMD EPYC).", "r²SCAN+rVV10 single point of a clean slab, for its band edges, in our DFT code (47 atoms): 10 s on one H200.", "PBEsol single point of a clean slab, with the search for lower states, in our DFT code (47 atoms): 35 s on 16 vCPUs (AMD EPYC).", "PBEsol states of a free atom in our DFT code (1 atoms): 13 s on 8 vCPUs (AMD EPYC).", "rev-vdW-DF2 single point of a clean slab, with the search for lower states, in our DFT code (47 atoms): 39 s on 16 vCPUs (AMD EPYC).", "rev-vdW-DF2 states of a free atom in our DFT code (1 atoms): 22 s on 8 vCPUs (AMD EPYC).", "HSE06+D3(BJ) single point of a clean slab, with the search for lower states, in our DFT code (47 atoms): 30 s on one H100.", "HSE06+D3(BJ) states of a free atom in our DFT code (1 atoms): 27 s on 8 vCPUs (AMD EPYC).", "HSE06+D3(BJ) single point of a clean slab, for its band edges, in our DFT code (47 atoms): 10 s on one H100."]}